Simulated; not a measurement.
{"series": "Co clusters on monolayer h-BN", "what_changes": "the number of atoms", "about": "These values are gathered from the members' own records, and the series may have further members that aren't given here. A pair of members is compared in the methods that have both. The methods disagree on it if two put it in opposite orders, each by more than any stated margin, and it's otherwise too close to tell if one is within that margin. Signs are counted likewise. A percentage is null where the mean size is within the margin. Agreement between methods doesn't show that they're right.", "quantities": [{"quantity": "heaped less flat, for the whole cluster (positive if flat is lower), in eV", "methods_and_checks": ["Slab DFT in our DFT code, on the lowest flat and heaped clusters that a search with learned potentials and DFT found. Each semilocal method relaxed those, and any hybrid's or VASP's values are single points. A positive binding is a gain. One that breaks or much stretches a bond of the slab counts as reacted, and is used only where no other was found, or where most clusters react. A cluster is heaped if an atom sits on top of others, or stands over 1.2 Å above one and clearly further from the slab, so an upright one counts. Any other is called flat, and can be tilted, puckered or even three-dimensional. Either may be a saddle. This method missed our own marks against measurements. In r²SCAN+rVV10, dimers' binding on metals had a median error of 47% (0.09 eV; always guessing the measured median gives 34%), too strong in 6 of 14, with the right sign in 10 of 11 changes over 0.1 eV. Lone atoms' binding, nearly all on metals, had a median error of 26% (0.53 eV; always guessing the measured median gives 15%), too strong in 21 of 26, with the right sign in 48 of 62 changes over 0.1 eV. Whether the flat cluster of six is the lower gave the observed wetting in 50 of 59 pairs, and wrongly said 'wets' in 9 and 'does not wet' in 0, while guessing that metals alone are wetted gets 50. No nitride, silica or passivated face was among these. The search can miss a form's lowest cluster, and the slab, its mesh or a sheet's cell can be too small. A search of twice the effort from another seed, on 25 random pairs whose surface mostly stays intact, ended over 0.1 eV lower for 8 of 129 structures and as much higher for 1 (by at most 1.2 eV, or 11% of that one's binding against free atoms). It found 6 forms that the first hadn't, and missed 3. With a denser mesh (and a metal one layer thicker) or a wider sheet, the binding per atom of 12 clusters of four against free atoms moved by at most 0.09 eV (2%). Heaped less flat moved by at most 0.11 eV (10% of its mean size), but for one case whose new search missed the lowest heap, by 2.0 eV."], "members": [{"member": "2 atoms", "note": "Its own record lists doubts.", "r²SCAN+rVV10": -0.42, "PBEsol": -0.29, "HSE06+D3(BJ)": -0.37}, {"member": "3 atoms", "note": "Its own record lists doubts.", "r²SCAN+rVV10": -0.28, "PBEsol": -0.04, "rev-vdW-DF2": -0.3}, {"member": "4 atoms", "note": "Its own record lists doubts.", "r²SCAN+rVV10": -0.61, "HSE06+D3(BJ)": -0.19}, {"member": "5 atoms", "note": "Its flat form's atoms differ in height by 1.0 Å, so that form isn't a level layer. Its own record lists doubts.", "r²SCAN+rVV10": -0.82}], "agreement": {"margin": 0.05, "all methods": {"on_each_member's_sign": {"agree": 2, "disagree": 0, "too_close_to_tell": 1}, "on_each_pair's_order": {"agree": 1, "disagree": 1}}, "PBEsol against r²SCAN+rVV10": {"on_each_member's_sign": {"agree": 1, "disagree": 0, "too_close_to_tell": 1}, "on_each_pair's_order": {"agree": 1, "disagree": 0}, "mean_difference": 0.185, "mean_absolute_difference_as_percent_of_the_mean_size": 52.9, "mean_absolute_difference_in_changes_between_members_as_percent_of_their_mean_size": 78.6}, "HSE06+D3(BJ) against r²SCAN+rVV10": {"on_each_member's_sign": {"agree": 2, "disagree": 0}, "on_each_pair's_order": {"agree": 0, "disagree": 1}, "mean_difference": 0.235, "mean_absolute_difference_as_percent_of_the_mean_size": 45.6, "mean_absolute_difference_in_changes_between_members_as_percent_of_their_mean_size": 194.7}}}, {"quantity": "binding of the last atom, against a lone adatom, in eV", "methods_and_checks": ["Slab DFT in our DFT code, on the lowest flat and heaped clusters that a search with learned potentials and DFT found. Each semilocal method relaxed those, and any hybrid's or VASP's values are single points. A positive binding is a gain. One that breaks or much stretches a bond of the slab counts as reacted, and is used only where no other was found, or where most clusters react. A cluster is heaped if an atom sits on top of others, or stands over 1.2 Å above one and clearly further from the slab, so an upright one counts. Any other is called flat, and can be tilted, puckered or even three-dimensional. Either may be a saddle. This method missed our own marks against measurements. In r²SCAN+rVV10, dimers' binding on metals had a median error of 47% (0.09 eV; always guessing the measured median gives 34%), too strong in 6 of 14, with the right sign in 10 of 11 changes over 0.1 eV. Lone atoms' binding, nearly all on metals, had a median error of 26% (0.53 eV; always guessing the measured median gives 15%), too strong in 21 of 26, with the right sign in 48 of 62 changes over 0.1 eV. Whether the flat cluster of six is the lower gave the observed wetting in 50 of 59 pairs, and wrongly said 'wets' in 9 and 'does not wet' in 0, while guessing that metals alone are wetted gets 50. No nitride, silica or passivated face was among these. The search can miss a form's lowest cluster, and the slab, its mesh or a sheet's cell can be too small. A search of twice the effort from another seed, on 25 random pairs whose surface mostly stays intact, ended over 0.1 eV lower for 8 of 129 structures and as much higher for 1 (by at most 1.2 eV, or 11% of that one's binding against free atoms). It found 6 forms that the first hadn't, and missed 3. With a denser mesh (and a metal one layer thicker) or a wider sheet, the binding per atom of 12 clusters of four against free atoms moved by at most 0.09 eV (2%). Heaped less flat moved by at most 0.11 eV (10% of its mean size), but for one case whose new search missed the lowest heap, by 2.0 eV."], "members": [{"member": "2 atoms", "note": "Its own record lists doubts.", "r²SCAN+rVV10": 1.7, "HSE06+D3(BJ)": 1.72}, {"member": "3 atoms", "note": "Its own record lists doubts.", "r²SCAN+rVV10": 1.59}, {"member": "4 atoms", "note": "Its own record lists doubts.", "r²SCAN+rVV10": 2.22}, {"member": "5 atoms", "note": "Its flat form's atoms differ in height by 1.0 Å, so that form isn't a level layer. Its own record lists doubts."}, {"member": "6 atoms", "note": "Its own record lists doubts.", "r²SCAN+rVV10": 3.05}]}, {"quantity": "energy per atom over the bulk metal, in eV", "methods_and_checks": ["Slab DFT in our DFT code, on the lowest flat and heaped clusters that a search with learned potentials and DFT found. Each semilocal method relaxed those, and any hybrid's or VASP's values are single points. A positive binding is a gain. One that breaks or much stretches a bond of the slab counts as reacted, and is used only where no other was found, or where most clusters react. A cluster is heaped if an atom sits on top of others, or stands over 1.2 Å above one and clearly further from the slab, so an upright one counts. Any other is called flat, and can be tilted, puckered or even three-dimensional. Either may be a saddle. This method missed our own marks against measurements. In r²SCAN+rVV10, dimers' binding on metals had a median error of 47% (0.09 eV; always guessing the measured median gives 34%), too strong in 6 of 14, with the right sign in 10 of 11 changes over 0.1 eV. Lone atoms' binding, nearly all on metals, had a median error of 26% (0.53 eV; always guessing the measured median gives 15%), too strong in 21 of 26, with the right sign in 48 of 62 changes over 0.1 eV. Whether the flat cluster of six is the lower gave the observed wetting in 50 of 59 pairs, and wrongly said 'wets' in 9 and 'does not wet' in 0, while guessing that metals alone are wetted gets 50. No nitride, silica or passivated face was among these. The search can miss a form's lowest cluster, and the slab, its mesh or a sheet's cell can be too small. A search of twice the effort from another seed, on 25 random pairs whose surface mostly stays intact, ended over 0.1 eV lower for 8 of 129 structures and as much higher for 1 (by at most 1.2 eV, or 11% of that one's binding against free atoms). It found 6 forms that the first hadn't, and missed 3. With a denser mesh (and a metal one layer thicker) or a wider sheet, the binding per atom of 12 clusters of four against free atoms moved by at most 0.09 eV (2%). Heaped less flat moved by at most 0.11 eV (10% of its mean size), but for one case whose new search missed the lowest heap, by 2.0 eV."], "members": [{"member": "2 atoms", "note": "Its own record lists doubts.", "r²SCAN+rVV10": 3.29, "PBEsol": 3.65, "rev-vdW-DF2": 3.35}, {"member": "3 atoms", "note": "Its own record lists doubts.", "r²SCAN+rVV10": 3.05, "PBEsol": 3.29, "rev-vdW-DF2": 3.04}, {"member": "4 atoms", "note": "Its own record lists doubts.", "r²SCAN+rVV10": 2.77, "PBEsol": 2.82, "rev-vdW-DF2": 2.68}, {"member": "5 atoms", "note": "Its flat form's atoms differ in height by 1.0 Å, so that form isn't a level layer. Its own record lists doubts.", "r²SCAN+rVV10": 2.53, "PBEsol": 2.64, "rev-vdW-DF2": 2.48}, {"member": "6 atoms", "note": "Its own record lists doubts.", "r²SCAN+rVV10": 2.29, "PBEsol": 2.37, "rev-vdW-DF2": 2.23}], "agreement": {"margin": 0.04, "all methods": {"on_each_member's_sign": {"agree": 5, "disagree": 0}, "on_each_pair's_order": {"agree": 10, "disagree": 0}}, "PBEsol against r²SCAN+rVV10": {"on_each_member's_sign": {"agree": 5, "disagree": 0}, "on_each_pair's_order": {"agree": 10, "disagree": 0}, "mean_difference": 0.168, "mean_absolute_difference_as_percent_of_the_mean_size": 6.0, "mean_absolute_difference_in_changes_between_members_as_percent_of_their_mean_size": 31.0}, "rev-vdW-DF2 against r²SCAN+rVV10": {"on_each_member's_sign": {"agree": 5, "disagree": 0}, "on_each_pair's_order": {"agree": 10, "disagree": 0}, "mean_difference": -0.03, "mean_absolute_difference_as_percent_of_the_mean_size": 1.9, "mean_absolute_difference_in_changes_between_members_as_percent_of_their_mean_size": 13.9}}}]}